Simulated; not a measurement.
{"material": "Fd-3m Bi₂Ir₂O₇(100) on Ia-3 In₂O₃(100)", "family": "metals on semiconductors and insulators", "design": {"substrate": "In2O3", "film": "Bi2Ir2O7", "fit": 1}, "method": "One abrupt interface between two stoichiometric slabs in vacuum, at 0 K, with the film strained to the substrate. Indices are on the axes of each space group's standard setting. Each crystal was relaxed beforehand in r²SCAN+rVV10 in VASP. The learned potential PET-MAD ranked its faces and endings, and with D3 chose the arrangement, and but for magnetic metals and some other magnets set the film's thinning and inner displacements and each slab's far face, which DFT holds as they are. r²SCAN+rVV10 in our DFT code (PAW, 480 eV, dipole correction) relaxed up to 6 Å on each side of the interface, and the same atoms of each slab alone, for up to three pairs of endings. The values are those of the pair with the highest work of separation less the cost of its two cuts, which is the potential's less what the bare slabs gain in DFT. That pair's bare substrate is then looked up in a table, made once beforehand, of the slabs that this library's calculations relaxed for the same cut of that face. The lowest in the same cell and on the same k-mesh is taken, unless one on another mesh, or in a smaller cell that tiles this one, is clearly lower. Any with more paired anions is passed over. The table's slab is run as it stands, in this cell and on this k-mesh, and here it's 0.41 J/m² lower than the search's own. So the work of separation, the substrate's bare levels and the dipole are that slab's. The bare film is the search's own, and may not be its lowest. The field that carries the joined cell's band edges to the interface is still fitted with the search's own slab. Band edges are those of the unstrained bulk crystals in HSE06, plus any spin–orbit shift, lined up by the atoms' potentials in each slab's middle, and followed to the interface along any field there. The spin–orbit shifts of In₂O₃ are from r²SCAN in VASP.", "check_against_measurements": {"summary": "The barriers were compared with published measurements on 249 pairs, whatever face was measured and with a pair's two barriers related by its measured gap, and were 0.45 eV off for electrons and 0.53 for holes (root mean square), with the largest misses on wide gaps. Their differences between two substrates under one metal beat predicting none, though for electrons only narrowly without the gaps of over 5 eV, but those between two metals on one substrate didn't: they were 0.44 eV off against 0.38, though 70% of those measured at 0.2 eV or more had the right sign. The works were compared with those of 62 pairs, mostly from liquid drops on ceramics or glass and then raised by 28% (the median by which the solid metals' calculated surface energies exceed their liquids' measured surface tensions), and were 0.76 J/m² too high on average, most of all on nitrides, SiC and diamond, and their differences were worse than predicting none (1.04 against 0.54 J/m²). The dipole is unchecked. Where two metals' barriers were calculated to differ by 0.65 eV or more, the measured difference was typically a third of that, so a ranking of metals is the calculation's, and may not hold in real contacts. The 25 electron barriers that were calculated at 0.6 eV or less, with 1.5 eV or more for holes, were 0.5 eV too low on average. About a fifth of the library was added after this comparison: most of its magnets, ordered alloys and semimetals, every crystal of over 24 atoms, and those with Pr, Nd or a noble gas. Eleven electron barriers with those metals, seven of them Cr's, were then 0.77 eV off, or 0.43 without Cr on BN, which was 2.2 eV too low. Three more were stopped unfinished.", "properties": {"electron barrier": {"bar": "missed, with an error in a change of substrate of 0.63 eV, against a bar of 0.40 and 1.31 for predicting no change", "least_change_taken_as_resolved": "0.65 eV"}, "hole barrier": {"bar": "missed, with an error in a change of substrate of 0.80 eV, against a bar of 0.40 and 1.71 for predicting no change", "least_change_taken_as_resolved": "0.8 eV"}}, "failed": {"a barrier's change between two metals on one substrate": "an error of 0.44 eV, against a bar of 0.40 and 0.38 for predicting no change", "work of separation": "an error in a change of 1.04 J/m², against a bar of 0.45 and 0.54 for predicting no change"}}, "known_limit": "Against measurements of liquid metals on crystals with a gap, this method's works of separation did worse than predicting no change. They are those of ideal, clean faces, and can be many times the measured ones, above all on diamond, SiC and nitrides.", "warnings": ["Only those faces of In₂O₃ that have small cells were tried, so it may have one of lower energy.", "Nothing tests how far the two crystals would react in time, or whether this interface could be grown. Other faces, endings or oxygen contents can give very different values."], "caution": "Some of these results are doubtful; see the notes after them.", "substrate": {"formula": "In2O3", "space_group": "Ia-3", "lattice_lengths_A": [10.15, 10.15, 10.15], "face": "(100)", "cells_in_the_ending": 1, "outer_planes_before_relaxing": "O, In₂ at 1.2 Å, In₂ at 1.5 Å, O₇ at 2.4 Å (the cut goes through a plane of O₈, and leaves it partly filled, with O)", "on_the_relaxed_bare_face": "each element's outermost atom lies at a depth of 0.0 Å for O and 1.2 Å for In", "hse06_gap_eV": 2.6, "r2scan_rvv10_gap_without_spin_orbit_coupling_eV": 1.61, "spin_orbit_coupling_included": true, "bare_ionisation_energy_eV": 8.23, "bare_electron_affinity_eV": 5.63}, "film": {"formula": "Bi2Ir2O7", "space_group": "Fd-3m", "lattice_lengths_A": [10.308, 10.308, 10.308], "face": "(100)", "cells_in_the_ending": 1, "outer_planes_before_relaxing": "BiIr, O at 0.8 Å, O₅ at 1.3 Å, O at 1.7 Å (the cut goes through a plane of Bi₂Ir₂, and leaves it partly filled, with BiIr)", "on_the_relaxed_bare_face": "each element's outermost atom lies at a depth of 0.0 Å for O, 1.6 Å for Bi and 1.7 Å for Ir", "note": "The lattice lengths are the unstrained crystal's, and the bare levels the strained film's.", "bare_work_function_eV": 4.88}, "fit": "2 cells of Bi₂Ir₂O₇(100) on 1 of In₂O₃(100), with [010] along [001], in 103.0 Å² and 270 atoms; the film is strained by −1.5% and −1.5% in the plane and +1.6% along its normal", "values": {"electron_barrier_eV": -0.05, "hole_barrier_eV": 2.65, "work_of_separation_J_per_m2": 1.18, "shortest_distance_across_A": 2.04, "interface_dipole_eV": -0.7}, "standard_errors": {"electron_barrier_eV": 0.2, "hole_barrier_eV": 0.2, "interface_dipole_eV": 0.2}, "definitions": {"electron_barrier_eV": "The substrate's conduction edge less the Fermi level.", "hole_barrier_eV": "The Fermi level less the substrate's valence edge.", "work_of_separation_J_per_m2": "The energy to part the interface into two relaxed slabs, with the film still strained.", "shortest_distance_across_A": "The shortest distance between an atom of the substrate and one of the film.", "interface_dipole_eV": "How far joining raises the film's levels against the substrate's, from where a common vacuum level puts them.", "standard_errors": "Rough allowances for tied endings, a field in a slab, charge in r²SCAN's bands or a semimetal's gap on the k-mesh. They aren't statistical, and leave out the method's own error."}, "search": ["the learned potential PET-MAD, with D3's dispersion, relaxed 48 placings of 2 pairs of endings, and has a work of separation of 1.66 J/m² for this one, against its own bare slabs", "In₂O₃ ends, before relaxing and in one cell of its face, in O, In₂ at 1.2 Å, In₂ at 1.5 Å, O₇ at 2.4 Å (the cut goes through a plane of O₈, and leaves it partly filled, with O)", "Bi₂Ir₂O₇ ends, before relaxing and in one cell of its face, in BiIr, O at 0.8 Å, O₅ at 1.3 Å, O at 1.7 Å (the cut goes through a plane of Bi₂Ir₂, and leaves it partly filled, with BiIr)"], "other_endings": ["with In₂O₃ ending in O₂, In₂ at 1.2 Å, In₂ at 1.5 Å, O₆ at 2.3 Å (the cut goes through a plane of O₈, and leaves it partly filled, with O₂), the search's own cells rank 0.41 J/m² behind in the same DFT, and that pair was taken no further"], "bonding": "shortest distance across 2.04 Å (Ir–O, the film's atom first); contacts within 1.17 times their covalent radii and 0.7 Å of both atoms' shortest: Ir–O 1.9 per nm² at 2.04 Å, Bi–O 3.9 per nm² at 2.14–2.38 Å, O–In 4.9 per nm² at 2.15–2.38 Å, Ir–In 1.0 per nm² at 2.52 Å", "structure": {"cell_A": [[10.15, 0.0, 0.0], [0.0, 10.15, 0.0], [0.0, 0.0, 48.0]], "symbols": "O In In In In O O O O O O O O O O O In In In In In In In In O O O O O O O O O O O O In In In In In In In In O O O O O O O O O O O O In In In In In In In In O O O O O O O O O O O O In In In In In In In In O O O O O O O O O O O O In In In In In In In In O O O O O O O O O O O O In In In In In In In In O O O O O O O O O O O O In In In In In In In In O O O O O O O O O O O In In In In O Bi Ir O O O O O O O Bi Bi Ir Ir O O O O O O O Bi Bi Ir Ir O O O O O O O Bi Bi Ir Ir O O O O O O O Bi Bi Ir Ir O O O O O O O Bi Ir Bi Ir O O O O O O O Bi Bi Ir Ir O O O O O O O Bi Bi Ir Ir O O O O O O O Bi Bi Ir Ir O O O O O O O Bi Bi Ir Ir O O O O O O O Bi Ir", "substrate_atoms": 160, "positions_from_the_learned_potential_A": [[9.06, 6.18, 6.61], [4.91, 7.55, 8.14], [9.81, 7.58, 7.82], [2.46, 0.05, 8.35], [8.01, 5.12, 8.03], [1.59, 8.31, 8.27], [9.25, 3.57, 8.83], [6.76, 7.0, 8.37], [3.76, 1.6, 8.72], [3.71, 6.11, 8.92], [8.89, 9.05, 8.91], [6.85, 0.97, 8.91], [6.5, 4.15, 9.1], [1.1, 1.17, 9.36], [9.12, 6.37, 9.49], [4.01, 9.01, 9.22], [7.69, 7.78, 10.22], [7.72, 2.53, 9.94], [2.57, 2.4, 10.28], [2.56, 7.49, 10.17], [5.23, 0.53, 10.05], [10.04, 4.73, 10.36], [10.08, 9.92, 10.34], [5.19, 5.23, 10.25], [9.01, 1.28, 11.23], [3.97, 3.8, 11.16], [6.16, 8.99, 11.14], [1.17, 6.22, 11.18], [3.58, 1.02, 11.54], [1.59, 8.98, 11.42], [6.66, 6.25, 11.47], [8.54, 3.94, 11.6], [3.91, 6.59, 11.62], [6.3, 1.67, 11.6], [8.94, 8.68, 11.75], [1.24, 3.5, 11.53], [2.58, 5.07, 12.41], [7.54, 0.09, 12.4], [9.78, 2.54, 12.75], [0.34, 7.61, 12.74], [5.43, 7.64, 12.7], [4.77, 2.49, 12.76], [7.59, 5.09, 13.07], [2.55, 10.12, 13.06], [6.28, 3.51, 13.83], [3.87, 8.58, 13.83], [1.2, 1.57, 13.83], [8.95, 6.64, 13.83], [6.64, 9.04, 13.92], [8.58, 1.11, 13.92], [3.51, 3.96, 13.92], [1.57, 6.19, 13.92], [1.11, 8.95, 14.29], [6.19, 6.28, 14.29], [3.96, 1.2, 14.29], [9.04, 3.87, 14.29], [2.54, 2.54, 15.26], [2.54, 7.61, 15.26], [7.61, 7.61, 15.26], [7.61, 2.54, 15.26], [0.0, 5.42, 15.26], [5.08, 9.81, 15.26], [5.08, 4.73, 15.26], [0.0, 0.34, 15.26], [3.96, 6.28, 16.23], [9.04, 8.95, 16.23], [1.11, 3.87, 16.23], [6.19, 1.2, 16.23], [8.58, 6.19, 16.6], [6.64, 3.96, 16.6], [1.57, 1.11, 16.6], [3.51, 9.04, 16.6], [8.95, 1.57, 16.69], [1.2, 6.64, 16.69], [3.87, 3.51, 16.69], [6.28, 8.58, 16.69], [7.61, 0.0, 17.46], [2.54, 5.08, 17.46], [4.73, 7.61, 17.8], [5.42, 2.54, 17.8], [0.34, 2.54, 17.8], [9.81, 7.61, 17.8], [2.54, 0.0, 18.14], [7.61, 5.08, 18.14], [1.2, 8.58, 18.91], [8.95, 3.51, 18.91], [6.28, 6.64, 18.91], [3.87, 1.57, 18.91], [1.57, 3.96, 19.0], [3.51, 6.19, 19.0], [8.58, 9.04, 19.0], [6.64, 1.11, 19.0], [6.19, 3.87, 19.37], [1.11, 1.2, 19.37], [9.04, 6.28, 19.37], [3.96, 8.95, 19.37], [7.61, 7.61, 20.34], [7.61, 2.54, 20.34], [2.54, 2.54, 20.34], [2.54, 7.61, 20.34], [5.08, 0.34, 20.34], [0.0, 4.73, 20.34], [0.0, 9.81, 20.34], [5.08, 5.42, 20.34], [9.04, 1.2, 21.31], [3.96, 3.87, 21.31], [6.19, 8.95, 21.31], [1.11, 6.28, 21.31], [3.51, 1.11, 21.67], [1.57, 9.04, 21.67], [6.64, 6.19, 21.67], [8.58, 3.96, 21.67], [3.87, 6.64, 21.76], [6.28, 1.57, 21.76], [8.95, 8.58, 21.76], [1.2, 3.51, 21.76], [2.55, 5.07, 22.5], [7.59, 0.02, 22.5], [9.8, 2.54, 22.83], [0.36, 7.62, 22.87], [5.4, 7.64, 22.85], [4.73, 2.52, 22.85], [7.6, 5.08, 23.2], [2.56, 10.1, 23.2], [6.28, 3.5, 23.94], [3.87, 8.54, 24.05], [1.17, 1.49, 23.84], [8.97, 6.66, 24.16], [6.58, 9.12, 24.04], [8.52, 1.17, 24.07], [3.48, 3.93, 24.05], [1.62, 6.2, 24.09], [1.09, 8.9, 24.46], [6.22, 6.33, 24.42], [4.0, 1.15, 24.43], [9.04, 3.91, 24.43], [2.49, 2.42, 25.27], [2.55, 7.63, 25.49], [7.6, 7.78, 25.32], [7.63, 2.58, 25.44], [0.1, 5.37, 25.31], [5.02, 9.76, 25.52], [5.08, 4.77, 25.3], [10.02, 0.29, 25.29], [3.88, 6.17, 26.4], [8.93, 9.02, 26.39], [1.11, 3.78, 26.24], [6.25, 1.07, 26.52], [6.62, 4.07, 26.62], [1.34, 1.11, 26.51], [3.38, 9.17, 26.81], [8.85, 1.66, 26.99], [1.09, 6.57, 26.88], [3.86, 3.32, 26.71], [6.22, 8.44, 26.77], [7.64, 10.0, 27.72], [2.61, 4.85, 27.35], [5.52, 2.67, 27.69], [0.26, 2.68, 27.96], [1.12, 4.8, 28.74], [0.54, 4.83, 41.39], [6.12, 4.3, 41.15], [4.83, 5.6, 40.74], [1.95, 3.41, 40.84], [5.12, 3.0, 40.31], [9.39, 3.33, 40.27], [2.03, 6.12, 40.27], [2.35, 0.23, 40.31], [9.81, 5.7, 39.62], [3.31, 4.52, 39.31], [0.83, 2.04, 39.31], [8.51, 4.48, 38.89], [0.87, 7.0, 38.89], [7.19, 3.24, 38.1], [4.63, 5.8, 37.92], [1.71, 5.76, 37.63], [2.59, 0.65, 37.6], [4.71, 2.77, 37.6], [9.75, 3.65, 37.63], [2.13, 3.23, 37.17], [5.91, 4.53, 36.47], [3.44, 6.99, 36.41], [0.88, 4.48, 36.35], [3.39, 1.97, 36.36], [9.74, 5.77, 35.52], [7.2, 3.24, 35.08], [0.03, 3.24, 35.06], [4.22, 3.24, 35.08], [2.12, 1.14, 35.07], [2.13, 5.33, 35.07], [4.66, 5.77, 34.61], [3.41, 9.66, 33.78], [0.86, 7.0, 33.71], [3.41, 4.5, 33.79], [0.87, 1.97, 33.81], [2.09, 3.27, 33.05], [4.56, 0.74, 32.28], [1.66, 0.66, 32.59], [2.6, 5.84, 32.54], [9.8, 2.79, 32.44], [4.74, 3.72, 32.56], [7.33, 3.32, 32.04], [0.91, 4.21, 31.03], [3.2, 1.85, 30.73], [5.91, 4.6, 31.17], [3.45, 7.12, 31.25], [4.7, 5.9, 30.49], [2.11, 1.97, 28.77], [4.86, 3.55, 29.82], [9.5, 3.2, 29.86], [2.28, 6.76, 29.83], [2.5, 10.02, 30.31], [9.08, 6.59, 28.6], [1.9, 9.95, 28.12], [6.33, 2.32, 30.07], [5.61, 9.9, 41.39], [1.05, 9.38, 41.15], [9.9, 0.53, 40.74], [7.02, 8.48, 40.84], [0.04, 8.08, 40.31], [4.32, 8.4, 40.27], [7.1, 1.04, 40.27], [7.42, 5.3, 40.31], [4.74, 0.62, 39.62], [8.38, 9.6, 39.31], [5.91, 7.12, 39.31], [3.43, 9.56, 38.89], [5.95, 1.93, 38.89], [2.12, 8.32, 38.1], [9.71, 0.73, 37.92], [6.79, 0.68, 37.63], [7.67, 5.72, 37.6], [9.78, 7.84, 37.6], [4.68, 8.72, 37.63], [7.21, 8.3, 37.17], [0.83, 9.6, 36.47], [8.51, 1.92, 36.41], [5.95, 9.56, 36.35], [8.46, 7.05, 36.36], [4.66, 0.7, 35.52], [2.12, 8.31, 35.08], [5.1, 8.31, 35.06], [9.29, 8.32, 35.08], [7.2, 6.22, 35.07], [7.2, 0.25, 35.07], [9.74, 0.69, 34.61], [8.46, 4.55, 33.68], [5.91, 2.0, 33.65], [8.46, 9.58, 33.78], [5.94, 7.06, 33.8], [7.16, 8.35, 33.0], [9.77, 5.67, 31.88], [6.77, 5.77, 32.49], [7.72, 0.73, 32.47], [4.66, 7.87, 32.52], [9.71, 8.76, 32.53], [2.11, 8.27, 32.21], [5.92, 9.54, 30.99], [8.32, 7.06, 30.7], [0.89, 9.54, 31.33], [8.64, 1.9, 31.11], [10.01, 0.73, 30.45], [7.09, 8.46, 29.24], [0.16, 8.28, 29.97], [4.44, 8.27, 29.9], [7.57, 0.87, 29.72], [7.05, 5.51, 29.85], [4.93, 1.01, 29.54], [5.62, 7.01, 28.49], [0.73, 6.81, 28.87]], "relaxed_positions_A": [[9.06, 6.18, 6.61], [4.91, 7.55, 8.14], [9.81, 7.58, 7.82], [2.46, 0.05, 8.35], [8.01, 5.12, 8.03], [1.59, 8.31, 8.27], [9.25, 3.57, 8.83], [6.76, 7.0, 8.37], [3.76, 1.6, 8.72], [3.71, 6.11, 8.92], [8.89, 9.05, 8.91], [6.85, 0.97, 8.91], [6.5, 4.15, 9.1], [1.1, 1.17, 9.36], [9.12, 6.37, 9.49], [4.01, 9.01, 9.22], [7.69, 7.78, 10.22], [7.72, 2.53, 9.94], [2.57, 2.4, 10.28], [2.56, 7.49, 10.17], [5.23, 0.53, 10.05], [10.04, 4.73, 10.36], [10.08, 9.92, 10.34], [5.19, 5.23, 10.25], [9.01, 1.28, 11.23], [3.97, 3.8, 11.16], [6.16, 8.99, 11.14], [1.17, 6.22, 11.18], [3.58, 1.02, 11.54], [1.59, 8.98, 11.42], [6.66, 6.25, 11.47], [8.54, 3.94, 11.6], [3.91, 6.59, 11.62], [6.3, 1.67, 11.6], [8.94, 8.68, 11.75], [1.24, 3.5, 11.53], [2.58, 5.07, 12.41], [7.54, 0.09, 12.4], [9.78, 2.54, 12.75], [0.34, 7.61, 12.74], [5.43, 7.64, 12.7], [4.77, 2.49, 12.76], [7.59, 5.09, 13.07], [2.55, 10.12, 13.06], [6.28, 3.51, 13.83], [3.87, 8.58, 13.83], [1.2, 1.57, 13.83], [8.95, 6.64, 13.83], [6.64, 9.04, 13.92], [8.58, 1.11, 13.92], [3.51, 3.96, 13.92], [1.57, 6.19, 13.92], [1.11, 8.95, 14.29], [6.19, 6.28, 14.29], [3.96, 1.2, 14.29], [9.04, 3.87, 14.29], [2.54, 2.54, 15.26], [2.54, 7.61, 15.26], [7.61, 7.61, 15.26], [7.61, 2.54, 15.26], [0.0, 5.42, 15.26], [5.08, 9.81, 15.26], [5.08, 4.73, 15.26], [0.0, 0.34, 15.26], [3.96, 6.28, 16.23], [9.04, 8.95, 16.23], [1.11, 3.87, 16.23], [6.19, 1.2, 16.23], [8.58, 6.19, 16.6], [6.64, 3.96, 16.6], [1.57, 1.11, 16.6], [3.51, 9.04, 16.6], [8.95, 1.57, 16.69], [1.2, 6.64, 16.69], [3.87, 3.51, 16.69], [6.28, 8.58, 16.69], [7.61, 0.0, 17.46], [2.54, 5.08, 17.46], [4.73, 7.61, 17.8], [5.42, 2.54, 17.8], [0.34, 2.54, 17.8], [9.81, 7.61, 17.8], [2.54, 0.0, 18.14], [7.61, 5.08, 18.14], [1.2, 8.58, 18.91], [8.95, 3.51, 18.91], [6.28, 6.64, 18.91], [3.87, 1.57, 18.91], [1.57, 3.96, 19.0], [3.51, 6.19, 19.0], [8.58, 9.04, 19.0], [6.64, 1.11, 19.0], [6.19, 3.87, 19.37], [1.11, 1.2, 19.37], [9.04, 6.28, 19.37], [3.96, 8.95, 19.37], [7.61, 7.61, 20.34], [7.61, 2.54, 20.34], [2.54, 2.54, 20.34], [2.54, 7.61, 20.34], [5.08, 0.34, 20.34], [0.0, 4.73, 20.34], [0.0, 9.81, 20.34], [5.08, 5.42, 20.34], [9.04, 1.2, 21.31], [3.96, 3.87, 21.31], [6.19, 8.95, 21.31], [1.11, 6.28, 21.31], [3.51, 1.11, 21.67], [1.57, 9.04, 21.67], [6.64, 6.19, 21.67], [8.58, 3.96, 21.67], [3.87, 6.64, 21.76], [6.28, 1.57, 21.76], [8.95, 8.58, 21.76], [1.2, 3.51, 21.76], [2.54, 5.07, 22.52], [7.6, 0.03, 22.51], [9.8, 2.55, 22.85], [0.36, 7.62, 22.89], [5.4, 7.64, 22.87], [4.74, 2.52, 22.86], [7.61, 5.08, 23.22], [2.56, 10.11, 23.22], [6.28, 3.51, 23.93], [3.86, 8.54, 24.04], [1.17, 1.5, 23.84], [8.97, 6.66, 24.15], [6.59, 9.11, 24.03], [8.53, 1.18, 24.07], [3.49, 3.94, 24.04], [1.6, 6.21, 24.07], [1.09, 8.92, 24.45], [6.22, 6.32, 24.42], [4.0, 1.16, 24.43], [9.04, 3.92, 24.43], [2.49, 2.44, 25.29], [2.55, 7.64, 25.51], [7.6, 7.77, 25.34], [7.63, 2.58, 25.45], [0.1, 5.39, 25.36], [5.02, 9.77, 25.52], [5.08, 4.77, 25.31], [10.02, 0.31, 25.33], [3.87, 6.17, 26.37], [8.93, 9.01, 26.38], [1.14, 3.8, 26.24], [6.26, 1.08, 26.49], [6.62, 4.06, 26.61], [1.37, 1.11, 26.51], [3.38, 9.18, 26.79], [8.88, 1.65, 26.96], [1.12, 6.57, 26.86], [3.86, 3.36, 26.71], [6.22, 8.46, 26.77], [7.63, 9.98, 27.72], [2.63, 4.9, 27.45], [5.5, 2.65, 27.68], [0.26, 2.69, 27.96], [0.99, 4.77, 28.68], [0.55, 4.79, 41.32], [6.14, 4.27, 41.08], [4.84, 5.57, 40.68], [1.96, 3.37, 40.78], [5.13, 2.97, 40.25], [9.41, 3.29, 40.21], [2.04, 6.08, 40.21], [2.36, 0.19, 40.25], [9.83, 5.66, 39.55], [3.32, 4.49, 39.24], [0.85, 2.01, 39.25], [8.52, 4.45, 38.83], [0.88, 6.97, 38.82], [7.21, 3.21, 38.04], [4.65, 5.77, 37.86], [1.73, 5.73, 37.57], [2.61, 0.61, 37.54], [4.72, 2.73, 37.54], [9.77, 3.61, 37.57], [2.15, 3.19, 37.11], [5.92, 4.49, 36.4], [3.45, 6.96, 36.35], [0.89, 4.45, 36.29], [3.4, 1.94, 36.3], [9.75, 5.74, 35.46], [7.21, 3.2, 35.02], [0.04, 3.2, 35.0], [4.23, 3.21, 35.01], [2.14, 1.11, 35.01], [2.14, 5.29, 35.01], [4.68, 5.73, 34.55], [3.44, 9.61, 33.72], [0.88, 6.96, 33.62], [3.42, 4.46, 33.74], [0.89, 1.93, 33.76], [2.1, 3.25, 32.96], [4.6, 0.7, 32.26], [1.71, 0.66, 32.52], [2.63, 5.81, 32.47], [9.81, 2.77, 32.4], [4.75, 3.67, 32.51], [7.36, 3.28, 32.02], [0.92, 4.18, 30.98], [3.24, 1.84, 30.73], [5.94, 4.54, 31.15], [3.46, 7.06, 31.17], [4.81, 5.91, 30.44], [2.13, 1.98, 28.76], [4.86, 3.53, 29.8], [9.49, 3.17, 29.84], [2.5, 6.51, 29.58], [2.58, 10.0, 30.28], [9.06, 6.62, 28.51], [1.92, 9.95, 28.15], [6.36, 2.27, 30.02], [5.63, 9.87, 41.32], [1.06, 9.34, 41.08], [9.92, 0.49, 40.68], [7.04, 8.45, 40.78], [0.06, 8.04, 40.25], [4.33, 8.37, 40.21], [7.12, 1.01, 40.21], [7.44, 5.27, 40.25], [4.75, 0.59, 39.55], [8.4, 9.56, 39.24], [5.92, 7.09, 39.25], [3.45, 9.52, 38.83], [5.96, 1.89, 38.82], [2.13, 8.28, 38.04], [9.72, 0.69, 37.86], [6.8, 0.65, 37.57], [7.68, 5.69, 37.54], [9.8, 7.81, 37.54], [4.69, 8.69, 37.57], [7.22, 8.27, 37.11], [0.85, 9.57, 36.4], [8.53, 1.88, 36.35], [5.97, 9.52, 36.29], [8.48, 7.01, 36.3], [4.68, 0.66, 35.46], [2.14, 8.28, 35.02], [5.12, 8.28, 35.0], [9.31, 8.28, 35.01], [7.21, 6.19, 35.01], [7.22, 0.22, 35.01], [9.76, 0.66, 34.55], [8.5, 4.53, 33.65], [5.94, 1.95, 33.61], [8.48, 9.54, 33.73], [5.96, 7.02, 33.73], [7.17, 8.32, 32.91], [9.81, 5.62, 31.9], [6.79, 5.73, 32.45], [7.72, 0.68, 32.45], [4.66, 7.85, 32.48], [9.74, 8.75, 32.46], [2.13, 8.22, 32.1], [5.92, 9.47, 30.95], [8.33, 6.98, 30.58], [0.94, 9.52, 31.29], [8.64, 1.84, 31.1], [10.02, 0.7, 30.39], [7.08, 8.39, 29.23], [0.28, 8.18, 30.01], [4.43, 8.26, 29.83], [7.57, 0.77, 29.72], [7.09, 5.41, 29.79], [4.95, 0.99, 29.44], [5.6, 6.94, 28.48], [0.74, 6.79, 28.86]], "largest_force_eV_per_A": 0.18}, "notes_on_the_results": {"warnings": ["Alone, the slab of In₂O₃ has states deep in its gap, as a face that isn't fully reconstructed does. Its bare levels, the dipole and the work may therefore be far from a real surface's, and so may the line-up where the crystals hardly bond.", "The Fermi level has reached r²SCAN's own conduction band, whose carriers hold it back, so the barriers are less sure. The edges are read just behind the relaxed atoms.", "A negative barrier's size isn't reliable, since the edges were corrected after the charge had settled, and the k-mesh misses the band's extremum. It means that there is little or no barrier, and that the other is about the gap.", "The joined cell has rearranged, moving an atom of Bi in Bi₂Ir₂O₇ by 2.4 Å, and another search could end elsewhere.", "The crystals have begun to react or mix, and the values include that. These atoms have lost at least half of their shortest bonds to their own crystal, and are bonded to the other: 1 Bi of Bi₂Ir₂O₇ (from O to O).", "Alone, the slab of In₂O₃ has rearranged, moving an atom of O by 2.9 Å. Its bare levels are that slab's, and the work is measured against it.", "Alone, the slab of Bi₂Ir₂O₇ has rearranged, moving an atom of O by 3.2 Å. Its bare levels are that slab's, and the work is measured against it.", "The method joins the film to the table's slab again only where under 0.5 J/m² of work is left, so this joined cell is the search's own, and may not be the lowest. A lower one would have a higher work, and could have another line-up and dipole.", "The comparison with measurements had each search's own bare slabs and joined cell, so it doesn't test a work that is found this way."]}, "run_times": ["structure search with the learned potential PET-MAD and D3 (270 atoms): 1,554 s on 16 vCPUs (AMD EPYC).", "r²SCAN+rVV10 potentials and edges of a bulk crystal in our DFT code (40 atoms): 42 s on 16 vCPUs (Intel Xeon).", "HSE06 band edges of a bulk crystal in our DFT code (40 atoms): 15 s on 60 vCPUs (AMD EPYC).", "r²SCAN+rVV10 relaxation of a slab in our DFT code, 6 runs (110 to 270 atoms): 161 to 2,135 s each on 16 vCPUs (AMD EPYC).", "r²SCAN+rVV10 single point of a slab in our DFT code, 2 runs (270 atoms): 413 to 517 s each on 60 vCPUs (AMD EPYC, Intel Xeon).", "r²SCAN+rVV10 single point of a slab in our DFT code, 3 runs (110 to 160 atoms): 232 to 314 s each on 16 vCPUs (AMD EPYC, Intel Xeon).", "r²SCAN+rVV10 single point of the table's slab in our DFT code (160 atoms): 214 s on 16 vCPUs (AMD EPYC).", "HSE06 band edges of In₂O₃, at listed points and over the zone, in our DFT code (40 atoms): 23 s on 16 vCPUs (Intel Xeon)."]}